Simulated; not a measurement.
{"material": "Fddd TiSi₂(001) on I-42d ZnSiAs₂(110)", "family": "metals on semiconductors and insulators", "design": {"substrate": "ZnSiAs2", "film": "TiSi2", "fit": 1}, "method": "One abrupt interface between two stoichiometric slabs in vacuum, at 0 K, with the film strained to the substrate. Indices are on the axes of each space group's standard setting. Each crystal was relaxed beforehand in r²SCAN+rVV10 in VASP. The learned potential PET-MAD ranked its faces and endings, and with D3 chose the arrangement, and but for magnetic metals and some other magnets set the film's thinning and inner displacements and each slab's far face, which DFT holds as they are. r²SCAN+rVV10 in our DFT code (PAW, 480 eV, dipole correction) relaxed up to 6 Å on each side of the interface, and the same atoms of each slab alone, for up to three pairs of endings. The values are those of the pair with the highest work of separation less the cost of its two cuts, which is the potential's less what the bare slabs gain in DFT. Band edges are those of the unstrained bulk crystals in HSE06, plus any spin–orbit shift from r²SCAN in VASP, lined up by the atoms' potentials in each slab's middle, and followed to the interface along any field there.", "check_against_measurements": {"summary": "The barriers were compared with published measurements on 249 pairs, whatever face was measured and with a pair's two barriers related by its measured gap, and were 0.45 eV off for electrons and 0.53 for holes (root mean square), with the largest misses on wide gaps. Their differences between two substrates under one metal beat predicting none, though for electrons only narrowly without the gaps of over 5 eV, but those between two metals on one substrate didn't: they were 0.44 eV off against 0.38, though 70% of those measured at 0.2 eV or more had the right sign. The works were compared with those of 62 pairs, mostly from liquid drops on ceramics or glass and then raised by 28% (the median by which the solid metals' calculated surface energies exceed their liquids' measured surface tensions), and were 0.76 J/m² too high on average, most of all on nitrides, SiC and diamond, and their differences were worse than predicting none (1.04 against 0.54 J/m²). The dipole is unchecked. Where two metals' barriers were calculated to differ by 0.65 eV or more, the measured difference was typically a third of that, so a ranking of metals is the calculation's, and may not hold in real contacts. The 25 electron barriers that were calculated at 0.6 eV or less, with 1.5 eV or more for holes, were 0.5 eV too low on average. About a fifth of the library was added after this comparison: most of its magnets, ordered alloys and semimetals, every crystal of over 24 atoms, and those with Pr, Nd or a noble gas. Eleven electron barriers with those metals, seven of them Cr's, were then 0.77 eV off, or 0.43 without Cr on BN, which was 2.2 eV too low. Three more were stopped unfinished.", "properties": {"electron barrier": {"bar": "missed, with an error in a change of substrate of 0.63 eV, against a bar of 0.40 and 1.31 for predicting no change", "least_change_taken_as_resolved": "0.65 eV"}, "hole barrier": {"bar": "missed, with an error in a change of substrate of 0.80 eV, against a bar of 0.40 and 1.71 for predicting no change", "least_change_taken_as_resolved": "0.8 eV"}}, "failed": {"a barrier's change between two metals on one substrate": "an error of 0.44 eV, against a bar of 0.40 and 0.38 for predicting no change", "work of separation": "an error in a change of 1.04 J/m², against a bar of 0.45 and 0.54 for predicting no change"}}, "known_limit": "Against measurements of liquid metals on crystals with a gap, this method's works of separation did worse than predicting no change. They are those of ideal, clean faces, and can be many times the measured ones, above all on diamond, SiC and nitrides. Our DFT code often warns that a k-mesh, which is shifted off Γ, lacks the crystal's symmetry. For 107 bulk crystals with that warning, the HSE06 gaps were within 0.1 eV of VASP's. Its effect on the slabs is untested.", "warnings": ["Nothing tests how far the two crystals would react in time, or whether this interface could be grown. Other faces, endings or oxygen contents can give very different values."], "substrate": {"formula": "ZnSiAs2", "space_group": "I-42d", "lattice_lengths_A": [5.592, 5.592, 10.902], "face": "(110)", "cells_in_the_ending": 1, "outer_planes_before_relaxing": "ZnSiAs₂, ZnSiAs₂ at 2.0 Å", "on_the_relaxed_bare_face": "each element's outermost atom lies at a depth of 0.0 Å for As, 0.8 Å for Zn and 0.9 Å for Si", "hse06_gap_eV": 1.69, "r2scan_rvv10_gap_without_spin_orbit_coupling_eV": 1.37, "spin_orbit_coupling_included": true, "bare_ionisation_energy_eV": 5.37, "bare_electron_affinity_eV": 3.68}, "film": {"formula": "TiSi2", "space_group": "Fddd", "lattice_lengths_A": [4.777, 8.226, 8.508], "face": "(001)", "cells_in_the_ending": 1, "outer_planes_before_relaxing": "TiSi₂, TiSi₂ at 2.1 Å", "on_the_relaxed_bare_face": "each element's outermost atom lies at a depth of 0.0 Å for Ti and 0.0 Å for Si", "note": "The lattice lengths are the unstrained crystal's, and the bare levels the strained film's.", "bare_work_function_eV": 3.84}, "fit": "7 cells of TiSi₂(001) on 3 of ZnSiAs₂(110), with [010] along [1-10], in 129.3 Å² and 270 atoms; the film is strained by −2.2% and −3.9% in the plane and +1.3% along its normal", "values": {"electron_barrier_eV": 1.01, "hole_barrier_eV": 0.68, "work_of_separation_J_per_m2": 1.42, "shortest_distance_across_A": 2.4, "interface_dipole_eV": -0.85}, "standard_errors": {}, "definitions": {"electron_barrier_eV": "The substrate's conduction edge less the Fermi level.", "hole_barrier_eV": "The Fermi level less the substrate's valence edge.", "work_of_separation_J_per_m2": "The energy to part the interface into two relaxed slabs, with the film still strained.", "shortest_distance_across_A": "The shortest distance between an atom of the substrate and one of the film.", "interface_dipole_eV": "How far joining raises the film's levels against the substrate's, from where a common vacuum level puts them."}, "search": ["the learned potential PET-MAD, with D3's dispersion, relaxed 32 placings, and has a work of separation of 1.59 J/m² for this one", "ZnSiAs₂ ends, before relaxing and in one cell of its face, in ZnSiAs₂, ZnSiAs₂ at 2.0 Å", "TiSi₂ ends, before relaxing and in one cell of its face, in TiSi₂, TiSi₂ at 2.1 Å"], "other_endings": [], "bonding": "shortest distance across 2.40 Å (Si–Si, the film's atom first); contacts within 1.17 times their covalent radii and 0.7 Å of both atoms' shortest: Si–Si 0.8 per nm² at 2.40 Å, Si–As 1.5 per nm² at 2.40–2.54 Å, Si–Zn 2.3 per nm² at 2.53–2.71 Å, Ti–As 4.6 per nm² at 2.55–3.01 Å, Ti–Si 1.5 per nm² at 2.66–2.76 Å, Ti–Zn 1.5 per nm² at 2.78–2.79 Å", "structure": {"cell_A": [[4.643, 6.401, 0.0], [-15.559, 6.401, 0.0], [0.0, 0.0, 50.4]], "symbols": "As Zn Si As As Zn Si As As Zn Si As As Zn Si As As Zn Si As As Zn Si As As Zn Si As As Zn Si As As Zn Si As As Zn Si As As Zn Si As As Zn Si As As Zn Si As As Zn Si As As Zn Si As As Zn Si As As Zn Si As As Zn Si As As Zn Si As As Zn Si As As Zn Si As As Zn Si As As Zn Si As As Zn Si As As Zn Si As As Zn Si As As Zn Si As As Zn Si As As Zn Si As As Zn Si As As Zn Si As As Zn Si As As Zn Si As As Zn Si As As Zn Si As As Zn Si As Ti Si Si Ti Si Si Ti Si Si Ti Si Si Ti Si Si Ti Si Si Ti Si Si Ti Si Si Ti Si Si Ti Si Si Ti Si Si Ti Si Si Ti Si Si Ti Si Si Ti Si Si Ti Si Si Ti Si Si Ti Si Si Ti Si Si Ti Si Si Ti Si Si Ti Si Si Ti Si Si Ti Si Si Ti Si Si Ti Si Si Ti Si Si Ti Si Si Ti Si Si Ti Si Si Ti Si Si Ti Si Si Ti Si Si Ti Si Si Ti Si Si Ti Si Si Ti Si Si Ti Si Si Ti Si Si Ti Si Si Ti Si Si Ti Si Si", "substrate_atoms": 144, "positions_from_the_learned_potential_A": [[-7.45, 10.34, 7.6], [-2.8, 9.41, 8.39], [-5.17, 6.02, 8.42], [-3.1, 7.0, 7.9], [-6.55, 7.2, 9.89], [-6.56, 9.67, 9.84], [-2.06, 6.39, 9.93], [-8.88, 4.02, 10.03], [-3.14, 7.22, 11.88], [-5.44, 6.41, 11.95], [-3.14, 9.58, 11.95], [-7.63, 10.36, 11.96], [-8.91, 3.96, 13.86], [-2.09, 6.4, 13.91], [-6.5, 9.6, 13.91], [-6.53, 7.24, 13.96], [-7.58, 10.44, 15.84], [-7.78, 3.2, 15.89], [-5.46, 6.4, 15.89], [-3.22, 7.16, 15.94], [-6.59, 7.16, 17.81], [-6.5, 9.6, 17.86], [-2.09, 6.4, 17.86], [-8.85, 4.04, 17.91], [-3.16, 7.24, 19.79], [-5.46, 6.4, 19.84], [-7.78, 3.2, 19.84], [-7.64, 10.36, 19.89], [-8.91, 3.96, 21.77], [-2.09, 6.4, 21.82], [-6.5, 9.6, 21.82], [-6.53, 7.24, 21.87], [-7.58, 10.44, 23.74], [-7.78, 3.2, 23.79], [-5.46, 6.4, 23.79], [-3.22, 7.16, 23.84], [-6.58, 7.17, 25.73], [-6.51, 9.6, 25.75], [-2.11, 6.39, 25.79], [-8.86, 4.02, 25.81], [-3.19, 7.18, 27.78], [-5.54, 6.35, 27.78], [-3.1, 9.54, 27.7], [-7.67, 10.37, 27.74], [-8.95, 3.88, 29.53], [-9.13, 6.3, 29.76], [-6.57, 9.58, 29.67], [-6.78, 7.25, 29.81], [1.37, 3.94, 7.6], [-9.53, 9.41, 8.39], [-11.9, 6.02, 8.42], [-9.83, 7.0, 7.9], [-13.29, 7.2, 9.89], [2.26, 3.27, 9.84], [-8.79, 6.39, 9.93], [-10.97, 10.42, 10.03], [-9.87, 7.22, 11.88], [-12.17, 6.41, 11.95], [-9.87, 9.58, 11.95], [1.19, 3.96, 11.96], [-11.0, 10.36, 13.86], [-8.82, 6.4, 13.91], [2.32, 3.2, 13.91], [-13.27, 7.24, 13.96], [1.25, 4.04, 15.84], [-9.87, 9.6, 15.89], [-12.19, 6.4, 15.89], [-9.96, 7.16, 15.94], [-13.32, 7.16, 17.81], [2.32, 3.2, 17.86], [-8.82, 6.4, 17.86], [-10.94, 10.44, 17.91], [-9.9, 7.24, 19.79], [-12.19, 6.4, 19.84], [-9.87, 9.6, 19.84], [1.19, 3.96, 19.89], [-11.0, 10.36, 21.77], [-8.82, 6.4, 21.82], [2.32, 3.2, 21.82], [-13.27, 7.24, 21.87], [1.25, 4.04, 23.74], [-9.87, 9.6, 23.79], [-12.19, 6.4, 23.79], [-9.96, 7.16, 23.84], [-13.37, 7.22, 25.65], [2.32, 3.25, 25.78], [-8.8, 6.39, 25.76], [-10.94, 10.43, 25.83], [-9.94, 7.23, 27.65], [-12.2, 6.37, 27.53], [-9.88, 9.59, 27.76], [1.27, 4.01, 27.85], [-10.94, 10.59, 29.66], [-15.3, 6.65, 29.59], [-13.23, 9.51, 29.79], [-12.92, 7.19, 29.61], [-5.36, 3.94, 7.6], [-0.71, 3.01, 8.39], [1.56, 6.02, 8.42], [-1.01, 0.6, 7.9], [0.18, 7.2, 9.89], [-4.47, 3.27, 9.84], [-15.52, 6.39, 9.93], [-2.14, 4.02, 10.03], [-1.05, 0.82, 11.88], [1.29, 6.41, 11.95], [-1.05, 3.18, 11.95], [-5.54, 3.96, 11.96], [-2.18, 3.96, 13.86], [-0.0, 0.0, 13.91], [-4.41, 3.2, 13.91], [0.2, 7.24, 13.96], [-5.49, 4.04, 15.84], [-1.05, 3.2, 15.89], [1.28, 6.4, 15.89], [-1.13, 0.76, 15.94], [0.14, 7.16, 17.81], [-4.41, 3.2, 17.86], [-0.0, 0.0, 17.86], [-2.12, 4.04, 17.91], [-1.07, 0.84, 19.79], [1.28, 6.4, 19.84], [-1.05, 3.2, 19.84], [-5.54, 3.96, 19.89], [-2.18, 3.96, 21.77], [-0.0, 0.0, 21.82], [-4.41, 3.2, 21.82], [0.2, 7.24, 21.87], [-5.49, 4.04, 23.74], [-1.05, 3.2, 23.79], [1.28, 6.4, 23.79], [-1.13, 0.76, 23.84], [0.14, 7.16, 25.75], [-4.41, 3.2, 25.76], [4.63, 6.39, 25.76], [-2.12, 4.04, 25.78], [-1.07, 0.89, 27.68], [1.26, 6.43, 27.81], [-0.94, 3.22, 27.64], [-5.54, 3.94, 27.79], [-2.01, 3.83, 29.58], [-2.08, 6.33, 29.8], [-4.35, 3.43, 29.82], [0.33, 7.41, 29.86], [-6.66, 8.85, 42.8], [-9.33, 9.22, 42.72], [-7.76, 11.22, 42.72], [-8.76, 7.93, 40.6], [-9.91, 10.36, 40.6], [-7.18, 10.08, 40.6], [-8.55, 10.22, 38.47], [-11.63, 5.99, 38.46], [-10.12, 8.05, 38.46], [-11.1, 4.74, 36.31], [-7.99, 8.97, 36.29], [-9.1, 11.48, 36.29], [-6.66, 8.85, 34.05], [-9.29, 9.17, 34.17], [-7.82, 11.29, 34.15], [-13.04, 6.17, 31.96], [-9.82, 10.21, 31.84], [-7.21, 10.26, 31.84], [-2.87, 6.1, 42.8], [-5.55, 6.47, 42.72], [-3.97, 8.48, 42.72], [-4.98, 5.19, 40.6], [-6.13, 7.61, 40.6], [-3.4, 7.34, 40.6], [-4.77, 7.48, 38.47], [-7.84, 3.25, 38.46], [-6.33, 5.31, 38.46], [-2.68, 8.39, 36.34], [-4.24, 6.22, 36.35], [-5.34, 8.73, 36.29], [-2.88, 6.11, 34.25], [-5.5, 6.37, 34.2], [-4.02, 8.49, 34.18], [-4.52, 9.75, 32.03], [-5.87, 7.5, 32.01], [-3.37, 7.29, 31.95], [-7.09, 4.27, 42.8], [-9.76, 4.64, 42.72], [-8.19, 6.65, 42.72], [-4.55, 9.76, 40.6], [-10.34, 5.78, 40.6], [-7.61, 5.51, 40.6], [-8.98, 5.65, 38.47], [-7.41, 7.82, 38.46], [-5.9, 9.88, 38.46], [-6.88, 6.55, 36.34], [-8.48, 4.39, 36.35], [-9.51, 6.91, 36.35], [-7.09, 4.24, 34.29], [-9.72, 4.62, 34.16], [-8.23, 6.7, 34.23], [-8.65, 7.89, 32.0], [-10.28, 5.84, 32.02], [-7.63, 5.5, 32.25], [0.91, 3.36, 42.8], [-1.77, 3.73, 42.72], [-0.19, 5.73, 42.72], [-1.2, 2.45, 40.6], [-2.35, 4.87, 40.6], [0.38, 4.6, 40.6], [-0.99, 4.73, 38.47], [0.58, 6.9, 38.46], [-2.55, 2.56, 38.46], [1.14, 5.65, 36.34], [-0.45, 3.48, 36.35], [-1.52, 5.99, 36.36], [0.91, 3.38, 34.24], [-1.73, 3.67, 34.2], [-0.25, 5.76, 34.25], [-0.79, 7.03, 32.12], [-2.27, 4.9, 32.13], [0.34, 4.68, 32.15], [-3.3, 1.53, 42.8], [-1.34, 8.3, 42.72], [-4.4, 3.9, 42.72], [-0.77, 7.02, 40.6], [-6.56, 3.04, 40.6], [-3.83, 2.77, 40.6], [-5.2, 2.9, 38.47], [-3.63, 5.07, 38.46], [-2.12, 7.14, 38.46], [-3.09, 3.82, 36.35], [-0.01, 8.05, 36.35], [-5.74, 4.15, 36.37], [-3.31, 1.51, 34.2], [-1.29, 8.26, 34.26], [-4.46, 3.96, 34.24], [-4.99, 5.08, 31.93], [-6.56, 2.95, 32.17], [-3.87, 2.84, 32.21], [-10.87, 7.02, 42.8], [-13.55, 7.39, 42.72], [-11.97, 9.39, 42.72], [-12.98, 6.1, 40.6], [1.43, 2.13, 40.6], [-11.4, 8.26, 40.6], [-12.76, 8.39, 38.47], [-11.2, 10.56, 38.46], [-14.33, 6.22, 38.46], [-10.64, 9.31, 36.33], [-12.24, 7.14, 36.33], [2.28, 3.25, 36.35], [-10.86, 7.02, 34.22], [-13.51, 7.37, 34.18], [-12.02, 9.44, 34.21], [3.04, 4.29, 32.01], [1.5, 2.2, 32.08], [-11.39, 8.31, 32.17], [-10.44, 11.59, 42.8], [2.44, 5.56, 42.72], [-0.62, 1.16, 42.72], [3.01, 4.27, 40.6], [1.86, 6.7, 40.6], [-0.05, 0.03, 40.6], [3.23, 6.56, 38.47], [0.15, 2.33, 38.46], [1.66, 4.39, 38.46], [0.69, 1.09, 36.32], [3.79, 5.31, 36.29], [-1.94, 1.42, 36.34], [-10.44, 11.6, 34.06], [2.48, 5.54, 34.19], [-0.69, 1.26, 34.15], [-1.22, 2.54, 31.89], [1.84, 6.68, 31.92], [-0.19, 0.19, 32.03]], "relaxed_positions_A": [[-7.45, 10.34, 7.6], [-2.8, 9.41, 8.39], [-5.17, 6.02, 8.42], [-3.1, 7.0, 7.9], [-6.55, 7.2, 9.89], [-6.56, 9.67, 9.84], [-2.06, 6.39, 9.93], [-8.88, 4.02, 10.03], [-3.14, 7.22, 11.88], [-5.44, 6.41, 11.95], [-3.14, 9.58, 11.95], [-7.63, 10.36, 11.96], [-8.91, 3.96, 13.86], [-2.09, 6.4, 13.91], [-6.5, 9.6, 13.91], [-6.53, 7.24, 13.96], [-7.58, 10.44, 15.84], [-7.78, 3.2, 15.89], [-5.46, 6.4, 15.89], [-3.22, 7.16, 15.94], [-6.59, 7.16, 17.81], [-6.5, 9.6, 17.86], [-2.09, 6.4, 17.86], [-8.85, 4.04, 17.91], [-3.16, 7.24, 19.79], [-5.46, 6.4, 19.84], [-7.78, 3.2, 19.84], [-7.64, 10.36, 19.89], [-8.91, 3.96, 21.77], [-2.09, 6.4, 21.82], [-6.5, 9.6, 21.82], [-6.53, 7.24, 21.87], [-7.58, 10.44, 23.74], [-7.78, 3.2, 23.79], [-5.46, 6.4, 23.79], [-3.22, 7.16, 23.84], [-6.59, 7.17, 25.71], [-6.5, 9.59, 25.74], [-2.11, 6.4, 25.8], [-8.86, 4.03, 25.8], [-3.2, 7.19, 27.77], [-5.55, 6.38, 27.77], [-3.11, 9.56, 27.71], [-7.7, 10.39, 27.69], [-9.02, 3.89, 29.53], [-9.19, 6.34, 29.78], [-6.63, 9.6, 29.61], [-6.8, 7.27, 29.81], [1.37, 3.94, 7.6], [-9.53, 9.41, 8.39], [-11.9, 6.02, 8.42], [-9.83, 7.0, 7.9], [-13.29, 7.2, 9.89], [2.26, 3.27, 9.84], [-8.79, 6.39, 9.93], [-10.97, 10.42, 10.03], [-9.87, 7.22, 11.88], [-12.17, 6.41, 11.95], [-9.87, 9.58, 11.95], [1.19, 3.96, 11.96], [-11.0, 10.36, 13.86], [-8.82, 6.4, 13.91], [2.32, 3.2, 13.91], [-13.27, 7.24, 13.96], [1.25, 4.04, 15.84], [-9.87, 9.6, 15.89], [-12.19, 6.4, 15.89], [-9.96, 7.16, 15.94], [-13.32, 7.16, 17.81], [2.32, 3.2, 17.86], [-8.82, 6.4, 17.86], [-10.94, 10.44, 17.91], [-9.9, 7.24, 19.79], [-12.19, 6.4, 19.84], [-9.87, 9.6, 19.84], [1.19, 3.96, 19.89], [-11.0, 10.36, 21.77], [-8.82, 6.4, 21.82], [2.32, 3.2, 21.82], [-13.27, 7.24, 21.87], [1.25, 4.04, 23.74], [-9.87, 9.6, 23.79], [-12.19, 6.4, 23.79], [-9.96, 7.16, 23.84], [-13.38, 7.23, 25.64], [2.31, 3.26, 25.79], [-8.8, 6.4, 25.75], [-10.96, 10.44, 25.81], [-9.93, 7.25, 27.64], [-12.19, 6.38, 27.51], [-9.89, 9.61, 27.73], [1.28, 4.01, 27.86], [-10.95, 10.59, 29.68], [-15.22, 6.64, 29.6], [-13.26, 9.49, 29.81], [-12.83, 7.2, 29.64], [-5.36, 3.94, 7.6], [-0.71, 3.01, 8.39], [1.56, 6.02, 8.42], [-1.01, 0.6, 7.9], [0.18, 7.2, 9.89], [-4.47, 3.27, 9.84], [-15.52, 6.39, 9.93], [-2.14, 4.02, 10.03], [-1.05, 0.82, 11.88], [1.29, 6.41, 11.95], [-1.05, 3.18, 11.95], [-5.54, 3.96, 11.96], [-2.18, 3.96, 13.86], [0.0, 0.0, 13.91], [-4.41, 3.2, 13.91], [0.2, 7.24, 13.96], [-5.49, 4.04, 15.84], [-1.05, 3.2, 15.89], [1.28, 6.4, 15.89], [-1.13, 0.76, 15.94], [0.14, 7.16, 17.81], [-4.41, 3.2, 17.86], [0.0, 0.0, 17.86], [-2.12, 4.04, 17.91], [-1.07, 0.84, 19.79], [1.28, 6.4, 19.84], [-1.05, 3.2, 19.84], [-5.54, 3.96, 19.89], [-2.18, 3.96, 21.77], [0.0, 0.0, 21.82], [-4.41, 3.2, 21.82], [0.2, 7.24, 21.87], [-5.49, 4.04, 23.74], [-1.05, 3.2, 23.79], [1.28, 6.4, 23.79], [-1.13, 0.76, 23.84], [0.15, 7.15, 25.76], [-4.4, 3.18, 25.75], [4.63, 6.39, 25.76], [-2.11, 4.05, 25.79], [-1.03, 0.89, 27.7], [1.29, 6.45, 27.84], [-0.94, 3.24, 27.65], [-5.55, 3.97, 27.74], [-2.03, 3.8, 29.62], [-2.11, 6.34, 29.81], [-4.4, 3.46, 29.77], [0.27, 7.43, 29.85], [-6.64, 8.83, 42.91], [-9.32, 9.2, 42.82], [-7.74, 11.2, 42.82], [-8.75, 7.92, 40.7], [-9.9, 10.34, 40.71], [-7.17, 10.07, 40.71], [-8.54, 10.2, 38.57], [-11.61, 5.97, 38.56], [-10.1, 8.03, 38.56], [-11.09, 4.72, 36.4], [-7.99, 8.95, 36.36], [-9.08, 11.46, 36.36], [-6.64, 8.82, 34.09], [-9.3, 9.15, 34.23], [-7.79, 11.25, 34.19], [-13.01, 6.17, 31.98], [-9.81, 10.21, 31.92], [-7.19, 10.21, 31.86], [-2.86, 6.09, 42.91], [-5.54, 6.46, 42.82], [-3.96, 8.46, 42.82], [-4.97, 5.17, 40.7], [-6.12, 7.6, 40.71], [-3.39, 7.33, 40.71], [-4.75, 7.46, 38.57], [-7.83, 3.23, 38.56], [-6.32, 5.29, 38.56], [-2.67, 8.37, 36.44], [-4.23, 6.22, 36.44], [-5.33, 8.7, 36.36], [-2.88, 6.1, 34.33], [-5.51, 6.36, 34.26], [-4.0, 8.47, 34.26], [-4.42, 9.73, 32.04], [-5.91, 7.47, 32.03], [-3.36, 7.25, 32.05], [-7.07, 4.26, 42.91], [-9.75, 4.63, 42.82], [-8.17, 6.63, 42.82], [-4.54, 9.75, 40.7], [-10.33, 5.77, 40.71], [-7.6, 5.5, 40.71], [-8.97, 5.63, 38.57], [-7.4, 7.8, 38.56], [-5.89, 9.86, 38.56], [-6.87, 6.53, 36.43], [-8.48, 4.37, 36.45], [-9.5, 6.89, 36.44], [-7.08, 4.21, 34.4], [-9.72, 4.58, 34.23], [-8.2, 6.66, 34.3], [-8.71, 7.84, 32.07], [-10.29, 5.79, 32.06], [-7.56, 5.45, 32.33], [0.92, 3.34, 42.91], [-1.76, 3.71, 42.82], [-0.18, 5.72, 42.82], [-1.19, 2.43, 40.7], [-2.34, 4.85, 40.71], [0.4, 4.58, 40.71], [-0.97, 4.72, 38.57], [0.59, 6.89, 38.56], [-2.54, 2.55, 38.56], [1.15, 5.63, 36.43], [-0.43, 3.47, 36.43], [-1.51, 5.96, 36.45], [0.94, 3.39, 34.31], [-1.74, 3.67, 34.27], [-0.23, 5.77, 34.33], [-0.76, 7.03, 32.15], [-2.28, 4.92, 32.21], [0.34, 4.66, 32.2], [-3.29, 1.51, 42.91], [-1.32, 8.29, 42.82], [-4.39, 3.89, 42.82], [-0.76, 7.0, 40.7], [-6.55, 3.03, 40.71], [-3.82, 2.75, 40.71], [-5.18, 2.89, 38.57], [-3.62, 5.06, 38.56], [-2.11, 7.12, 38.56], [-3.07, 3.8, 36.43], [0.01, 8.04, 36.45], [-5.72, 4.13, 36.48], [-3.29, 1.51, 34.29], [-1.29, 8.25, 34.34], [-4.45, 3.95, 34.31], [-4.96, 5.05, 31.95], [-6.51, 2.97, 32.25], [-3.89, 2.82, 32.28], [-10.85, 7.0, 42.91], [-13.53, 7.37, 42.82], [-11.96, 9.38, 42.82], [-12.96, 6.09, 40.7], [1.45, 2.11, 40.71], [-11.38, 8.24, 40.71], [-12.75, 8.37, 38.57], [-11.18, 10.54, 38.56], [-14.31, 6.2, 38.56], [-10.63, 9.29, 36.41], [-12.22, 7.12, 36.41], [2.3, 3.23, 36.44], [-10.86, 6.99, 34.27], [-13.52, 7.35, 34.24], [-11.98, 9.41, 34.27], [3.01, 4.29, 32.08], [1.49, 2.2, 32.15], [-11.35, 8.27, 32.18], [-10.42, 11.57, 42.91], [2.46, 5.54, 42.82], [-0.61, 1.14, 42.82], [3.03, 4.26, 40.7], [1.88, 6.68, 40.71], [-0.04, 0.01, 40.71], [3.24, 6.55, 38.57], [0.16, 2.31, 38.56], [1.67, 4.38, 38.56], [0.71, 1.07, 36.4], [3.81, 5.3, 36.38], [-1.93, 1.4, 36.43], [-10.42, 11.58, 34.11], [2.49, 5.53, 34.27], [-0.65, 1.26, 34.22], [-1.22, 2.55, 31.95], [1.85, 6.66, 32.08], [-0.18, 0.2, 32.08]], "largest_force_eV_per_A": 0.054}, "run_times": ["structure search with the learned potential PET-MAD and D3 (270 atoms): 637 s on 16 vCPUs (AMD EPYC).", "r²SCAN+rVV10 potentials and edges of a bulk crystal in our DFT code (8 atoms): 8 s on 16 vCPUs (AMD EPYC).", "HSE06 band edges of a bulk crystal in our DFT code (8 atoms): 18 s on 16 vCPUs (Intel Xeon).", "r²SCAN+rVV10 relaxation of a slab in our DFT code, 3 runs (126 to 270 atoms): 134 to 1,346 s each on 16 vCPUs (AMD EPYC, Intel Xeon).", "r²SCAN+rVV10 single point of a slab in our DFT code (270 atoms): 753 s on 60 vCPUs (Intel Xeon).", "r²SCAN+rVV10 single point of a slab in our DFT code, 2 runs (126 to 144 atoms): 190 to 245 s each on 16 vCPUs (AMD EPYC, Intel Xeon)."]}